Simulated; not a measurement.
{"series": "Thermal ALD on NiAl(110) with Al(CH3)2Cl and then H2", "what_changes": "the metal's precursor", "about": "These values are gathered from the members' own records, and the series may have further members that aren't given here. A pair of members is compared in the methods that have both. The methods disagree on it if two put it in opposite orders, each by more than any stated margin, and it's otherwise too close to tell if one is within that margin. Signs are counted likewise. A percentage is null where the mean size is within the margin. Agreement between methods doesn't show that they're right.", "quantities": [{"quantity": "the lowest temperature at which the film grows, limited or not, in K", "methods_and_checks": ["Our own mean-field simulations of thermal ALD on one face of the film, every 25 °C from 50 to 650 °C, with rate constants from plane-wave DFT: rev-vdW-DF2's structures and vibrations, and each functional's single points. The model has only the film's own surface and buries free carbon only where a quantity says so, so it can miss the decomposition that ends a real window. It assumes that by-products never return, so that an uphill cycle can run, that a dose of Si or B limits itself, and that just one layer of a compound film can react in a cycle, and mixes freely. It also assumes that H and a co-reactant's own species don't crowd the precursor's, though in DFT's layers they do. Many windows rest on that, so a note gives rev-vdW-DF2's value with shared crowding where it differs. Each cycle has its own list of steps, whose choice can change a carbon-bearing precursor's growth hundreds of times, and decide whether there is any. A full layer can jam, since a step's products need their whole size in it, which can give a false lack of growth. Growth can be very sensitive to those sizes: making one residue 7% smaller cut one cycle's a hundredfold, and giving fragments that differ only in H their own sizes, in place of one, moved some onsets by over 200 K, in several functionals alike. Growth counts as the film's where it's near its composition, the precursor doesn't go on depositing with its residues, and no one foreign solid stays favoured, with over one atom a nm² of its foreign elements on the face, through all the doses (in unlimited growth, the precursor's) of the last cycle, or of most of the last ones where they swing. One usually is after some dose, so a real film may be impure. Growth doesn't count as self-limited where a longer dose of the precursor, or of a co-reactant with Al or Zn, was found to raise the deposit steeply, to several layers. All four functionals put every checked deposition from a halide, a carbonyl or RuO4 too far uphill, by about half of its enthalpy's mean size, so a lack of growth, or etching, may be false even where they agree. This model missed our pass mark against published processes (70% of each outcome right, and temperatures within 50 K, better than guessing their median and 75% in order). So did an earlier version, whose cases guided its changes. It ran at its own doses, on flat faces, and is fitted to no case, but wasn't built blind to any. Growth counted, self-limited or not, at any temperature that the paper tried, unless one foreign solid stayed favoured. The figures are rev-vdW-DF2's. Its new cases are too few for a pass. Of 6 processes that grew the metal, it grew it in 3, but all of those are just old cases with one more dose. In 6 that grew an oxide or a nitride, it grew no metal, but nothing else either. For 7 precursors, its temperatures of decomposition were a mean 219 K from the published ones (42% of the absolute temperature; +162 K with its sign), or 120 K (23%; +40 K) if their carbon can become graphite, against 85 K for guessing their median. Many of the published ones are only upper bounds, and one is disputed. On the old cases, which are no test of the changes, it grew the metal in 19 of the 24 that did (RPBE in 4, and rev-vdW-DF2 in 2 if every adsorbate crowds every other), and wrongly in 3 of the 11 that didn't. It was off by 78 K (16%; +58 K) in 18 lowest reported temperatures of growth, against 47 K for guessing, and by 267 K (50%; +255 K) in 8 of decomposition, or 126 K (24%; +37 K) with graphite, against 86 K. Temperatures outside 50 to 650 °C count as those ends, and without graphite 9 of the 15 precursors didn't decompose below 650 °C. Most of the processes that grew the metal burn the ligands of Ru, Rh or Ir, and none confirms the model's growth from a chloride, or of a silicide or an aluminide. The model also missed our pass mark on published processes for Co, Cu, Ni, Pt, W and four nitrides, with no silicide or aluminide among them. They were listed beforehand, but the model was then changed after runs on closely related cycles, and a few weren't calculated. In rev-vdW-DF2 it grew the metal in 13 of 15 that did (7 if every adsorbate crowds every other, and 4 in RPBE), though two of those were only a Cu precursor's own decomposition. The count stayed at 13 until more of nitrogen's steps were added, which made it 14, but that came after these results had been seen, so the gain is no test. It grew the metal in just 2 of 12 more that had been set aside as poorer tests. It grew a conducting nitride in 2 of 10 that did, and only from 450 °C. Of 28 that gave an oxide, another nitride or nothing, it wrongly grew the conductor in 11 (4 with that crowding), and nothing in 14. With O₂ or O₃ as the only co-reactant, all 12 processes of Co, Cu, Ni and W really gave oxides, but it gave the metal in 7. It was off by a mean 122 K (23% of the absolute temperature; +89 K with its sign) in 11 lowest reported temperatures of growth, most of all on the nitrides, against 79 K for guessing their median. In 11 temperatures of decomposition, many only bounds and none on Cu or Ni, it was off by 264 K (51%; +264 K), or 135 K (26%; +84 K) with graphite, against 66 K. Those figures count as 650 °C the 2 that didn't grow below that, and the 7 that didn't decompose (1 with graphite)."], "members": [{"member": "Ni(CH2CHCH2)2", "note": "None up to 923 K in rev-vdW-DF2, r²SCAN+rVV10, optB88-vdW and RPBE. How much of it would form wasn't calculated. Any metal from the precursor by itself grows at this compound face's rates, though it would soon cover the face, so such growth may be false. The precursor's carbon has no sink in the model's main runs, so any that stays shuts the face, and limits the growth by assumption. A lack of deposition by the precursor alone, or a window's upper end, is therefore no sign that it's stable. In the other limit, if its carbon can also become graphite with no barrier, which may be too easy, the precursor alone first goes on depositing at 150 °C in rev-vdW-DF2. In rev-vdW-DF2 at 400 °C a dose converts or removes nearly all of the main solid in the one layer within reach, so with a deeper reach it might go on."}, {"member": "Ni(CH2CHCH2)Cp", "note": "None up to 923 K in rev-vdW-DF2, r²SCAN+rVV10, optB88-vdW and RPBE. With shared crowding, 698 K. The precursor's carbon has no sink in the model's main runs, so any that stays shuts the face, and limits the growth by assumption. A lack of deposition by the precursor alone, or a window's upper end, is therefore no sign that it's stable. In the other limit, if its carbon can also become graphite with no barrier, which may be too easy, the precursor alone first goes on depositing at 400 °C in rev-vdW-DF2."}, {"member": "Ni(CO)4", "note": "None up to 923 K in rev-vdW-DF2, r²SCAN+rVV10, optB88-vdW and RPBE. Any metal from the precursor by itself grows at this compound face's rates, though it would soon cover the face, so such growth may be false. The precursor's carbon has no sink in the model's main runs, so any that stays shuts the face, and limits the growth by assumption. A lack of deposition by the precursor alone, or a window's upper end, is therefore no sign that it's stable. In the other limit, if its carbon can also become graphite with no barrier, which may be too easy, the precursor alone first goes on depositing at 50 °C in rev-vdW-DF2."}, {"member": "Ni(EtCp)2", "note": "None up to 923 K in rev-vdW-DF2, r²SCAN+rVV10, optB88-vdW and RPBE. Any metal from the precursor by itself grows at this compound face's rates, though it would soon cover the face, so such growth may be false. The precursor's carbon has no sink in the model's main runs, so any that stays shuts the face, and limits the growth by assumption. A lack of deposition by the precursor alone, or a window's upper end, is therefore no sign that it's stable. In the other limit, if its carbon can also become graphite with no barrier, which may be too easy, the precursor alone first goes on depositing at 225 °C in rev-vdW-DF2."}, {"member": "Ni(Me-amd)2", "note": "None up to 923 K in rev-vdW-DF2, r²SCAN+rVV10 and optB88-vdW. How much of it would form wasn't calculated. Any metal from the precursor by itself grows at this compound face's rates, though it would soon cover the face, so such growth may be false. As the precursor lands, a ligand already lets go of much of its hold on the metal, so its binding includes that, and its first barriers aren't those of the whole molecule. Whether a search finds such a form is partly chance, and can make similar precursors' binding differ by over 2 eV. The precursor's carbon has no sink in the model's main runs, so any that stays shuts the face, and limits the growth by assumption. A lack of deposition by the precursor alone, or a window's upper end, is therefore no sign that it's stable. In the other limit, if its carbon can also become graphite with no barrier, which may be too easy, the precursor alone first goes on depositing at 75 °C in rev-vdW-DF2. In rev-vdW-DF2 at 375 to 400 °C a dose converts or removes nearly all of the main solid in the one layer within reach, so with a deeper reach it might go on."}, {"member": "Ni(PF3)4", "note": "None up to 923 K in rev-vdW-DF2, r²SCAN+rVV10, optB88-vdW and RPBE."}, {"member": "Ni(acac)2", "note": "None up to 923 K in rev-vdW-DF2, r²SCAN+rVV10, optB88-vdW and RPBE. How much of it would form wasn't calculated. The precursor's carbon has no sink in the model's main runs, so any that stays shuts the face, and limits the growth by assumption. A lack of deposition by the precursor alone, or a window's upper end, is therefore no sign that it's stable. In the other limit, if its carbon can also become graphite with no barrier, which may be too easy, the precursor alone still stops up to 650 °C in rev-vdW-DF2. Other residues, or fragments that don't reach bare C, can still shut the face, so that is no sign of stability either. At 150 °C in rev-vdW-DF2 the cycles don't settle, but swing, and their mean is given. Such swings need the model's uniform layer, and may not be real. Near or below the simulated amounts of O*, DFT's layers rebuild the face or react, so their saturation is unsure, and a real face may go on reacting."}, {"member": "Ni(dmap)2", "note": "None up to 923 K in rev-vdW-DF2, r²SCAN+rVV10, optB88-vdW and RPBE. How much of it would form wasn't calculated. Any metal from the precursor by itself grows at this compound face's rates, though it would soon cover the face, so such growth may be false. The precursor's carbon has no sink in the model's main runs, so any that stays shuts the face, and limits the growth by assumption. A lack of deposition by the precursor alone, or a window's upper end, is therefore no sign that it's stable. In the other limit, if its carbon can also become graphite with no barrier, which may be too easy, the precursor alone first goes on depositing at 75 °C in rev-vdW-DF2. Growth counts as self-limited at 125 to 150 °C in rev-vdW-DF2; 300 to 350 °C in optB88-vdW, though it's unlimited at a lower temperature. Only thresholds tell the two apart, so it may still rise in step with the dose. At 275 °C in rev-vdW-DF2; 250 °C in r²SCAN+rVV10 the cycles don't settle, but swing, and their mean is given. Such swings need the model's uniform layer, and may not be real. In rev-vdW-DF2 at 250 to 275 and 375 to 400 °C a dose converts or removes nearly all of the main solid in the one layer within reach, so with a deeper reach it might go on."}, {"member": "Ni(iPr-amd)2", "note": "None up to 923 K in rev-vdW-DF2, r²SCAN+rVV10, optB88-vdW and RPBE. With shared crowding, 848 K. How much of it would form wasn't calculated. As the precursor lands, a ligand already lets go of much of its hold on the metal, so its binding includes that, and its first barriers aren't those of the whole molecule. Whether a search finds such a form is partly chance, and can make similar precursors' binding differ by over 2 eV. The precursor's carbon has no sink in the model's main runs, so any that stays shuts the face, and limits the growth by assumption. A lack of deposition by the precursor alone, or a window's upper end, is therefore no sign that it's stable. In the other limit, if its carbon can also become graphite with no barrier, which may be too easy, the precursor alone first goes on depositing at 450 °C in rev-vdW-DF2. In rev-vdW-DF2 at 325 to 400 °C a dose converts or removes nearly all of the main solid in the one layer within reach, so with a deeper reach it might go on."}, {"member": "Ni(iPr-dad)2", "note": "None up to 923 K in rev-vdW-DF2, r²SCAN+rVV10, optB88-vdW and RPBE. With shared crowding, 673 K. The precursor's carbon has no sink in the model's main runs, so any that stays shuts the face, and limits the growth by assumption. A lack of deposition by the precursor alone, or a window's upper end, is therefore no sign that it's stable. In the other limit, if its carbon can also become graphite with no barrier, which may be too easy, the precursor alone first goes on depositing at 500 °C in rev-vdW-DF2."}, {"member": "Ni(tmeda)Cl2", "note": "None up to 923 K in rev-vdW-DF2, r²SCAN+rVV10 and optB88-vdW. With shared crowding, 823 K. The precursor's carbon has no sink in the model's main runs, so any that stays shuts the face, and limits the growth by assumption. A lack of deposition by the precursor alone, or a window's upper end, is therefore no sign that it's stable. In the other limit, if its carbon can also become graphite with no barrier, which may be too easy, the precursor alone first goes on depositing at 425 °C in rev-vdW-DF2. Each functional takes free Ni(tmeda)Cl2 at its own lowest spin, with 0 unpaired electrons in rev-vdW-DF2, but 2 in r²SCAN+rVV10 and 2 in RPBE. On the face they all began from rev-vdW-DF2's spin, so one that favours another may bind it too weakly, by up to several tenths of an eV. ", "RPBE": 773.0}, {"member": "NiCl2", "note": "None up to 923 K in rev-vdW-DF2 and optB88-vdW. The cycles already deposit from 498 K in rev-vdW-DF2 (solid C) and 498 K in optB88-vdW (solid C), and only the favouring of that solid keeps this from counting. How much of it would form wasn't calculated. For this halide the functionals may err downhill. rev-vdW-DF2's enthalpy of NiCl2(g) → Ni(s) + Cl2(g) at 25 °C is 0.29 eV, 63% under CCSD(T)'s 0.78 (which uses the metal's measured sublimation), and optB88-vdW's is near it. So their growth, above all by the precursor alone, may be false or begin too cold. Any metal from the precursor by itself grows at this compound face's rates, though it would soon cover the face, so such growth may be false. In rev-vdW-DF2 NiCl2's dose is over 10,000 times its vapour pressure at 50 to 275 °C, so it would probably just condense there. The model doesn't let it, so any growth there may be false. At 250 °C in r²SCAN+rVV10 the cycles don't settle, but swing, and their mean is given. Such swings need the model's uniform layer, and may not be real. In rev-vdW-DF2 at 225 to 400 °C a dose converts or removes nearly all of the main solid in the one layer within reach, so with a deeper reach it might go on.", "r²SCAN+rVV10": 498.0, "RPBE": 648.0}, {"member": "NiCp(NO)", "note": "None up to 923 K in rev-vdW-DF2, r²SCAN+rVV10 and optB88-vdW. With shared crowding, 923 K. The cycles already deposit from 748 K in RPBE (solid Al2O3), and only the favouring of that solid keeps this from counting. How much of it would form wasn't calculated. The precursor's carbon has no sink in the model's main runs, so any that stays shuts the face, and limits the growth by assumption. A lack of deposition by the precursor alone, or a window's upper end, is therefore no sign that it's stable. In the other limit, if its carbon can also become graphite with no barrier, which may be too easy, the precursor alone still stops up to 650 °C in rev-vdW-DF2. Other residues, or fragments that don't reach bare C, can still shut the face, so that is no sign of stability either. Near or below the simulated amounts of O*, DFT's layers rebuild the face or react, so their saturation is unsure, and a real face may go on reacting.", "RPBE": 823.0}]}, {"quantity": "the lowest temperature at which the precursor by itself goes on depositing its metal, or a carbide, nitride, oxide or phosphide of it, in K", "methods_and_checks": ["Our own mean-field simulations of thermal ALD on one face of the film, every 25 °C from 50 to 650 °C, with rate constants from plane-wave DFT: rev-vdW-DF2's structures and vibrations, and each functional's single points. The model has only the film's own surface and buries free carbon only where a quantity says so, so it can miss the decomposition that ends a real window. It assumes that by-products never return, so that an uphill cycle can run, that a dose of Si or B limits itself, and that just one layer of a compound film can react in a cycle, and mixes freely. It also assumes that H and a co-reactant's own species don't crowd the precursor's, though in DFT's layers they do. Many windows rest on that, so a note gives rev-vdW-DF2's value with shared crowding where it differs. Each cycle has its own list of steps, whose choice can change a carbon-bearing precursor's growth hundreds of times, and decide whether there is any. A full layer can jam, since a step's products need their whole size in it, which can give a false lack of growth. Growth can be very sensitive to those sizes: making one residue 7% smaller cut one cycle's a hundredfold, and giving fragments that differ only in H their own sizes, in place of one, moved some onsets by over 200 K, in several functionals alike. Growth counts as the film's where it's near its composition, the precursor doesn't go on depositing with its residues, and no one foreign solid stays favoured, with over one atom a nm² of its foreign elements on the face, through all the doses (in unlimited growth, the precursor's) of the last cycle, or of most of the last ones where they swing. One usually is after some dose, so a real film may be impure. Growth doesn't count as self-limited where a longer dose of the precursor, or of a co-reactant with Al or Zn, was found to raise the deposit steeply, to several layers. All four functionals put every checked deposition from a halide, a carbonyl or RuO4 too far uphill, by about half of its enthalpy's mean size, so a lack of growth, or etching, may be false even where they agree. This model missed our pass mark against published processes (70% of each outcome right, and temperatures within 50 K, better than guessing their median and 75% in order). So did an earlier version, whose cases guided its changes. It ran at its own doses, on flat faces, and is fitted to no case, but wasn't built blind to any. Growth counted, self-limited or not, at any temperature that the paper tried, unless one foreign solid stayed favoured. The figures are rev-vdW-DF2's. Its new cases are too few for a pass. Of 6 processes that grew the metal, it grew it in 3, but all of those are just old cases with one more dose. In 6 that grew an oxide or a nitride, it grew no metal, but nothing else either. For 7 precursors, its temperatures of decomposition were a mean 219 K from the published ones (42% of the absolute temperature; +162 K with its sign), or 120 K (23%; +40 K) if their carbon can become graphite, against 85 K for guessing their median. Many of the published ones are only upper bounds, and one is disputed. On the old cases, which are no test of the changes, it grew the metal in 19 of the 24 that did (RPBE in 4, and rev-vdW-DF2 in 2 if every adsorbate crowds every other), and wrongly in 3 of the 11 that didn't. It was off by 78 K (16%; +58 K) in 18 lowest reported temperatures of growth, against 47 K for guessing, and by 267 K (50%; +255 K) in 8 of decomposition, or 126 K (24%; +37 K) with graphite, against 86 K. Temperatures outside 50 to 650 °C count as those ends, and without graphite 9 of the 15 precursors didn't decompose below 650 °C. Most of the processes that grew the metal burn the ligands of Ru, Rh or Ir, and none confirms the model's growth from a chloride, or of a silicide or an aluminide. The model also missed our pass mark on published processes for Co, Cu, Ni, Pt, W and four nitrides, with no silicide or aluminide among them. They were listed beforehand, but the model was then changed after runs on closely related cycles, and a few weren't calculated. In rev-vdW-DF2 it grew the metal in 13 of 15 that did (7 if every adsorbate crowds every other, and 4 in RPBE), though two of those were only a Cu precursor's own decomposition. The count stayed at 13 until more of nitrogen's steps were added, which made it 14, but that came after these results had been seen, so the gain is no test. It grew the metal in just 2 of 12 more that had been set aside as poorer tests. It grew a conducting nitride in 2 of 10 that did, and only from 450 °C. Of 28 that gave an oxide, another nitride or nothing, it wrongly grew the conductor in 11 (4 with that crowding), and nothing in 14. With O₂ or O₃ as the only co-reactant, all 12 processes of Co, Cu, Ni and W really gave oxides, but it gave the metal in 7. It was off by a mean 122 K (23% of the absolute temperature; +89 K with its sign) in 11 lowest reported temperatures of growth, most of all on the nitrides, against 79 K for guessing their median. In 11 temperatures of decomposition, many only bounds and none on Cu or Ni, it was off by 264 K (51%; +264 K), or 135 K (26%; +84 K) with graphite, against 66 K. Those figures count as 650 °C the 2 that didn't grow below that, and the 7 that didn't decompose (1 with graphite)."], "members": [{"member": "Ni(CH2CHCH2)2", "note": "No temperature can be given in r²SCAN+rVV10 and RPBE. With shared crowding, 498 K. Any metal from the precursor by itself grows at this compound face's rates, though it would soon cover the face, so such growth may be false. The precursor's carbon has no sink in the model's main runs, so any that stays shuts the face, and limits the growth by assumption. A lack of deposition by the precursor alone, or a window's upper end, is therefore no sign that it's stable. In the other limit, if its carbon can also become graphite with no barrier, which may be too easy, the precursor alone first goes on depositing at 150 °C in rev-vdW-DF2.", "rev-vdW-DF2": 548.0}, {"member": "Ni(CH2CHCH2)Cp", "note": "No temperature can be given in rev-vdW-DF2, r²SCAN+rVV10, optB88-vdW and RPBE. The precursor's carbon has no sink in the model's main runs, so any that stays shuts the face, and limits the growth by assumption. A lack of deposition by the precursor alone, or a window's upper end, is therefore no sign that it's stable. In the other limit, if its carbon can also become graphite with no barrier, which may be too easy, the precursor alone first goes on depositing at 400 °C in rev-vdW-DF2."}, {"member": "Ni(CO)4", "note": "Perhaps lower in rev-vdW-DF2, optB88-vdW and RPBE. With shared crowding, 348 K. Any metal from the precursor by itself grows at this compound face's rates, though it would soon cover the face, so such growth may be false. The precursor's carbon has no sink in the model's main runs, so any that stays shuts the face, and limits the growth by assumption. A lack of deposition by the precursor alone, or a window's upper end, is therefore no sign that it's stable. In the other limit, if its carbon can also become graphite with no barrier, which may be too easy, the precursor alone first goes on depositing at 50 °C in rev-vdW-DF2.", "rev-vdW-DF2": 323.0, "r²SCAN+rVV10": 348.0, "RPBE": 323.0}, {"member": "Ni(EtCp)2", "note": "No temperature can be given in RPBE. Any metal from the precursor by itself grows at this compound face's rates, though it would soon cover the face, so such growth may be false. The precursor's carbon has no sink in the model's main runs, so any that stays shuts the face, and limits the growth by assumption. A lack of deposition by the precursor alone, or a window's upper end, is therefore no sign that it's stable. In the other limit, if its carbon can also become graphite with no barrier, which may be too easy, the precursor alone first goes on depositing at 225 °C in rev-vdW-DF2.", "rev-vdW-DF2": 498.0, "r²SCAN+rVV10": 773.0}, {"member": "Ni(Me-amd)2", "note": "Any metal from the precursor by itself grows at this compound face's rates, though it would soon cover the face, so such growth may be false. As the precursor lands, a ligand already lets go of much of its hold on the metal, so its binding includes that, and its first barriers aren't those of the whole molecule. Whether a search finds such a form is partly chance, and can make similar precursors' binding differ by over 2 eV. The precursor's carbon has no sink in the model's main runs, so any that stays shuts the face, and limits the growth by assumption. A lack of deposition by the precursor alone, or a window's upper end, is therefore no sign that it's stable. In the other limit, if its carbon can also become graphite with no barrier, which may be too easy, the precursor alone first goes on depositing at 75 °C in rev-vdW-DF2.", "rev-vdW-DF2": 348.0, "r²SCAN+rVV10": 598.0}, {"member": "Ni(PF3)4", "note": "None up to 923 K in rev-vdW-DF2, r²SCAN+rVV10, optB88-vdW and RPBE."}, {"member": "Ni(acac)2", "note": "No temperature can be given in rev-vdW-DF2, r²SCAN+rVV10, optB88-vdW and RPBE. The precursor's carbon has no sink in the model's main runs, so any that stays shuts the face, and limits the growth by assumption. A lack of deposition by the precursor alone, or a window's upper end, is therefore no sign that it's stable. In the other limit, if its carbon can also become graphite with no barrier, which may be too easy, the precursor alone still stops up to 650 °C in rev-vdW-DF2. Other residues, or fragments that don't reach bare C, can still shut the face, so that is no sign of stability either. Near or below the simulated amounts of O*, DFT's layers rebuild the face or react, so their saturation is unsure, and a real face may go on reacting."}, {"member": "Ni(dmap)2", "note": "No temperature can be given in RPBE. Any metal from the precursor by itself grows at this compound face's rates, though it would soon cover the face, so such growth may be false. The precursor's carbon has no sink in the model's main runs, so any that stays shuts the face, and limits the growth by assumption. A lack of deposition by the precursor alone, or a window's upper end, is therefore no sign that it's stable. In the other limit, if its carbon can also become graphite with no barrier, which may be too easy, the precursor alone first goes on depositing at 75 °C in rev-vdW-DF2.", "rev-vdW-DF2": 348.0}, {"member": "Ni(iPr-amd)2", "note": "No temperature can be given in rev-vdW-DF2, r²SCAN+rVV10, optB88-vdW and RPBE. With shared crowding, 723 K. As the precursor lands, a ligand already lets go of much of its hold on the metal, so its binding includes that, and its first barriers aren't those of the whole molecule. Whether a search finds such a form is partly chance, and can make similar precursors' binding differ by over 2 eV. The precursor's carbon has no sink in the model's main runs, so any that stays shuts the face, and limits the growth by assumption. A lack of deposition by the precursor alone, or a window's upper end, is therefore no sign that it's stable. In the other limit, if its carbon can also become graphite with no barrier, which may be too easy, the precursor alone first goes on depositing at 450 °C in rev-vdW-DF2."}, {"member": "Ni(iPr-dad)2", "note": "No temperature can be given in rev-vdW-DF2, r²SCAN+rVV10, optB88-vdW and RPBE. The precursor's carbon has no sink in the model's main runs, so any that stays shuts the face, and limits the growth by assumption. A lack of deposition by the precursor alone, or a window's upper end, is therefore no sign that it's stable. In the other limit, if its carbon can also become graphite with no barrier, which may be too easy, the precursor alone first goes on depositing at 500 °C in rev-vdW-DF2."}, {"member": "Ni(tmeda)Cl2", "note": "No temperature can be given in rev-vdW-DF2, r²SCAN+rVV10, optB88-vdW and RPBE. The precursor's carbon has no sink in the model's main runs, so any that stays shuts the face, and limits the growth by assumption. A lack of deposition by the precursor alone, or a window's upper end, is therefore no sign that it's stable. In the other limit, if its carbon can also become graphite with no barrier, which may be too easy, the precursor alone first goes on depositing at 425 °C in rev-vdW-DF2. Each functional takes free Ni(tmeda)Cl2 at its own lowest spin, with 0 unpaired electrons in rev-vdW-DF2, but 2 in r²SCAN+rVV10 and 2 in RPBE. On the face they all began from rev-vdW-DF2's spin, so one that favours another may bind it too weakly, by up to several tenths of an eV."}, {"member": "NiCl2", "note": "For this halide the functionals may err downhill. rev-vdW-DF2's enthalpy of NiCl2(g) → Ni(s) + Cl2(g) at 25 °C is 0.29 eV, 63% under CCSD(T)'s 0.78 (which uses the metal's measured sublimation), and optB88-vdW's is near it. So their growth, above all by the precursor alone, may be false or begin too cold. Any metal from the precursor by itself grows at this compound face's rates, though it would soon cover the face, so such growth may be false. In rev-vdW-DF2 NiCl2's dose is over 10,000 times its vapour pressure at 50 to 275 °C, so it would probably just condense there. The model doesn't let it, so any growth there may be false.", "rev-vdW-DF2": 623.0, "r²SCAN+rVV10": 923.0, "RPBE": 923.0}, {"member": "NiCp(NO)", "note": "No temperature can be given in rev-vdW-DF2, r²SCAN+rVV10, optB88-vdW and RPBE. The precursor's carbon has no sink in the model's main runs, so any that stays shuts the face, and limits the growth by assumption. A lack of deposition by the precursor alone, or a window's upper end, is therefore no sign that it's stable. In the other limit, if its carbon can also become graphite with no barrier, which may be too easy, the precursor alone still stops up to 650 °C in rev-vdW-DF2. Other residues, or fragments that don't reach bare C, can still shut the face, so that is no sign of stability either. Near or below the simulated amounts of O*, DFT's layers rebuild the face or react, so their saturation is unsure, and a real face may go on reacting."}]}, {"quantity": "the lowest temperature at which one dose of the precursor by itself leaves a C atom a nm² in broken ligands, in K", "methods_and_checks": ["Our own mean-field simulations of thermal ALD on one face of the film, every 25 °C from 50 to 650 °C, with rate constants from plane-wave DFT: rev-vdW-DF2's structures and vibrations, and each functional's single points. The model has only the film's own surface and buries free carbon only where a quantity says so, so it can miss the decomposition that ends a real window. It assumes that by-products never return, so that an uphill cycle can run, that a dose of Si or B limits itself, and that just one layer of a compound film can react in a cycle, and mixes freely. It also assumes that H and a co-reactant's own species don't crowd the precursor's, though in DFT's layers they do. Many windows rest on that, so a note gives rev-vdW-DF2's value with shared crowding where it differs. Each cycle has its own list of steps, whose choice can change a carbon-bearing precursor's growth hundreds of times, and decide whether there is any. A full layer can jam, since a step's products need their whole size in it, which can give a false lack of growth. Growth can be very sensitive to those sizes: making one residue 7% smaller cut one cycle's a hundredfold, and giving fragments that differ only in H their own sizes, in place of one, moved some onsets by over 200 K, in several functionals alike. Growth counts as the film's where it's near its composition, the precursor doesn't go on depositing with its residues, and no one foreign solid stays favoured, with over one atom a nm² of its foreign elements on the face, through all the doses (in unlimited growth, the precursor's) of the last cycle, or of most of the last ones where they swing. One usually is after some dose, so a real film may be impure. Growth doesn't count as self-limited where a longer dose of the precursor, or of a co-reactant with Al or Zn, was found to raise the deposit steeply, to several layers. All four functionals put every checked deposition from a halide, a carbonyl or RuO4 too far uphill, by about half of its enthalpy's mean size, so a lack of growth, or etching, may be false even where they agree. This model missed our pass mark against published processes (70% of each outcome right, and temperatures within 50 K, better than guessing their median and 75% in order). So did an earlier version, whose cases guided its changes. It ran at its own doses, on flat faces, and is fitted to no case, but wasn't built blind to any. Growth counted, self-limited or not, at any temperature that the paper tried, unless one foreign solid stayed favoured. The figures are rev-vdW-DF2's. Its new cases are too few for a pass. Of 6 processes that grew the metal, it grew it in 3, but all of those are just old cases with one more dose. In 6 that grew an oxide or a nitride, it grew no metal, but nothing else either. For 7 precursors, its temperatures of decomposition were a mean 219 K from the published ones (42% of the absolute temperature; +162 K with its sign), or 120 K (23%; +40 K) if their carbon can become graphite, against 85 K for guessing their median. Many of the published ones are only upper bounds, and one is disputed. On the old cases, which are no test of the changes, it grew the metal in 19 of the 24 that did (RPBE in 4, and rev-vdW-DF2 in 2 if every adsorbate crowds every other), and wrongly in 3 of the 11 that didn't. It was off by 78 K (16%; +58 K) in 18 lowest reported temperatures of growth, against 47 K for guessing, and by 267 K (50%; +255 K) in 8 of decomposition, or 126 K (24%; +37 K) with graphite, against 86 K. Temperatures outside 50 to 650 °C count as those ends, and without graphite 9 of the 15 precursors didn't decompose below 650 °C. Most of the processes that grew the metal burn the ligands of Ru, Rh or Ir, and none confirms the model's growth from a chloride, or of a silicide or an aluminide. The model also missed our pass mark on published processes for Co, Cu, Ni, Pt, W and four nitrides, with no silicide or aluminide among them. They were listed beforehand, but the model was then changed after runs on closely related cycles, and a few weren't calculated. In rev-vdW-DF2 it grew the metal in 13 of 15 that did (7 if every adsorbate crowds every other, and 4 in RPBE), though two of those were only a Cu precursor's own decomposition. The count stayed at 13 until more of nitrogen's steps were added, which made it 14, but that came after these results had been seen, so the gain is no test. It grew the metal in just 2 of 12 more that had been set aside as poorer tests. It grew a conducting nitride in 2 of 10 that did, and only from 450 °C. Of 28 that gave an oxide, another nitride or nothing, it wrongly grew the conductor in 11 (4 with that crowding), and nothing in 14. With O₂ or O₃ as the only co-reactant, all 12 processes of Co, Cu, Ni and W really gave oxides, but it gave the metal in 7. It was off by a mean 122 K (23% of the absolute temperature; +89 K with its sign) in 11 lowest reported temperatures of growth, most of all on the nitrides, against 79 K for guessing their median. In 11 temperatures of decomposition, many only bounds and none on Cu or Ni, it was off by 264 K (51%; +264 K), or 135 K (26%; +84 K) with graphite, against 66 K. Those figures count as 650 °C the 2 that didn't grow below that, and the 7 that didn't decompose (1 with graphite)."], "members": [{"member": "Ni(CH2CHCH2)2", "note": "None up to 923 K in RPBE. Perhaps lower in rev-vdW-DF2, r²SCAN+rVV10 and optB88-vdW. Any metal from the precursor by itself grows at this compound face's rates, though it would soon cover the face, so such growth may be false. The precursor's carbon has no sink in the model's main runs, so any that stays shuts the face, and limits the growth by assumption. A lack of deposition by the precursor alone, or a window's upper end, is therefore no sign that it's stable. In the other limit, if its carbon can also become graphite with no barrier, which may be too easy, the precursor alone first goes on depositing at 150 °C in rev-vdW-DF2.", "rev-vdW-DF2": 323.0, "r²SCAN+rVV10": 323.0, "optB88-vdW": 323.0}, {"member": "Ni(CH2CHCH2)Cp", "note": "None up to 923 K in RPBE. Perhaps lower in r²SCAN+rVV10. The precursor's carbon has no sink in the model's main runs, so any that stays shuts the face, and limits the growth by assumption. A lack of deposition by the precursor alone, or a window's upper end, is therefore no sign that it's stable. In the other limit, if its carbon can also become graphite with no barrier, which may be too easy, the precursor alone first goes on depositing at 400 °C in rev-vdW-DF2.", "rev-vdW-DF2": 423.0, "r²SCAN+rVV10": 323.0}, {"member": "Ni(CO)4", "note": "None up to 923 K in RPBE. With shared crowding, none. Any metal from the precursor by itself grows at this compound face's rates, though it would soon cover the face, so such growth may be false. The precursor's carbon has no sink in the model's main runs, so any that stays shuts the face, and limits the growth by assumption. A lack of deposition by the precursor alone, or a window's upper end, is therefore no sign that it's stable. In the other limit, if its carbon can also become graphite with no barrier, which may be too easy, the precursor alone first goes on depositing at 50 °C in rev-vdW-DF2.", "rev-vdW-DF2": 748.0, "r²SCAN+rVV10": 673.0, "optB88-vdW": 823.0}, {"member": "Ni(EtCp)2", "note": "None up to 923 K in rev-vdW-DF2 and RPBE. Perhaps lower in r²SCAN+rVV10. Any metal from the precursor by itself grows at this compound face's rates, though it would soon cover the face, so such growth may be false. The precursor's carbon has no sink in the model's main runs, so any that stays shuts the face, and limits the growth by assumption. A lack of deposition by the precursor alone, or a window's upper end, is therefore no sign that it's stable. In the other limit, if its carbon can also become graphite with no barrier, which may be too easy, the precursor alone first goes on depositing at 225 °C in rev-vdW-DF2.", "r²SCAN+rVV10": 323.0, "optB88-vdW": 498.0}, {"member": "Ni(Me-amd)2", "note": "None up to 923 K in RPBE. Perhaps lower in r²SCAN+rVV10. Any metal from the precursor by itself grows at this compound face's rates, though it would soon cover the face, so such growth may be false. As the precursor lands, a ligand already lets go of much of its hold on the metal, so its binding includes that, and its first barriers aren't those of the whole molecule. Whether a search finds such a form is partly chance, and can make similar precursors' binding differ by over 2 eV. The precursor's carbon has no sink in the model's main runs, so any that stays shuts the face, and limits the growth by assumption. A lack of deposition by the precursor alone, or a window's upper end, is therefore no sign that it's stable. In the other limit, if its carbon can also become graphite with no barrier, which may be too easy, the precursor alone first goes on depositing at 75 °C in rev-vdW-DF2.", "rev-vdW-DF2": 348.0, "r²SCAN+rVV10": 323.0, "optB88-vdW": 398.0}, {"member": "Ni(acac)2", "note": "None up to 923 K in RPBE. Perhaps lower in rev-vdW-DF2, r²SCAN+rVV10 and optB88-vdW. The precursor's carbon has no sink in the model's main runs, so any that stays shuts the face, and limits the growth by assumption. A lack of deposition by the precursor alone, or a window's upper end, is therefore no sign that it's stable. In the other limit, if its carbon can also become graphite with no barrier, which may be too easy, the precursor alone still stops up to 650 °C in rev-vdW-DF2. Other residues, or fragments that don't reach bare C, can still shut the face, so that is no sign of stability either. Near or below the simulated amounts of O*, DFT's layers rebuild the face or react, so their saturation is unsure, and a real face may go on reacting.", "rev-vdW-DF2": 323.0, "r²SCAN+rVV10": 323.0, "optB88-vdW": 323.0}, {"member": "Ni(dmap)2", "note": "None up to 923 K in RPBE. With shared crowding, 423 K. Any metal from the precursor by itself grows at this compound face's rates, though it would soon cover the face, so such growth may be false. The precursor's carbon has no sink in the model's main runs, so any that stays shuts the face, and limits the growth by assumption. A lack of deposition by the precursor alone, or a window's upper end, is therefore no sign that it's stable. In the other limit, if its carbon can also become graphite with no barrier, which may be too easy, the precursor alone first goes on depositing at 75 °C in rev-vdW-DF2.", "rev-vdW-DF2": 398.0, "r²SCAN+rVV10": 398.0}, {"member": "Ni(iPr-amd)2", "note": "None up to 923 K in RPBE. Perhaps lower in rev-vdW-DF2, r²SCAN+rVV10 and optB88-vdW. As the precursor lands, a ligand already lets go of much of its hold on the metal, so its binding includes that, and its first barriers aren't those of the whole molecule. Whether a search finds such a form is partly chance, and can make similar precursors' binding differ by over 2 eV. The precursor's carbon has no sink in the model's main runs, so any that stays shuts the face, and limits the growth by assumption. A lack of deposition by the precursor alone, or a window's upper end, is therefore no sign that it's stable. In the other limit, if its carbon can also become graphite with no barrier, which may be too easy, the precursor alone first goes on depositing at 450 °C in rev-vdW-DF2.", "rev-vdW-DF2": 323.0, "r²SCAN+rVV10": 323.0, "optB88-vdW": 323.0}, {"member": "Ni(iPr-dad)2", "note": "None up to 923 K in RPBE. Perhaps lower in rev-vdW-DF2, r²SCAN+rVV10 and optB88-vdW. The precursor's carbon has no sink in the model's main runs, so any that stays shuts the face, and limits the growth by assumption. A lack of deposition by the precursor alone, or a window's upper end, is therefore no sign that it's stable. In the other limit, if its carbon can also become graphite with no barrier, which may be too easy, the precursor alone first goes on depositing at 500 °C in rev-vdW-DF2.", "rev-vdW-DF2": 323.0, "r²SCAN+rVV10": 323.0, "optB88-vdW": 323.0}, {"member": "Ni(tmeda)Cl2", "note": "With shared crowding, 598 K. The precursor's carbon has no sink in the model's main runs, so any that stays shuts the face, and limits the growth by assumption. A lack of deposition by the precursor alone, or a window's upper end, is therefore no sign that it's stable. In the other limit, if its carbon can also become graphite with no barrier, which may be too easy, the precursor alone first goes on depositing at 425 °C in rev-vdW-DF2. Each functional takes free Ni(tmeda)Cl2 at its own lowest spin, with 0 unpaired electrons in rev-vdW-DF2, but 2 in r²SCAN+rVV10 and 2 in RPBE. On the face they all began from rev-vdW-DF2's spin, so one that favours another may bind it too weakly, by up to several tenths of an eV.", "r²SCAN+rVV10": 348.0, "optB88-vdW": 648.0, "RPBE": 898.0}, {"member": "NiCp(NO)", "note": "The precursor's carbon has no sink in the model's main runs, so any that stays shuts the face, and limits the growth by assumption. A lack of deposition by the precursor alone, or a window's upper end, is therefore no sign that it's stable. In the other limit, if its carbon can also become graphite with no barrier, which may be too easy, the precursor alone still stops up to 650 °C in rev-vdW-DF2. Other residues, or fragments that don't reach bare C, can still shut the face, so that is no sign of stability either. Near or below the simulated amounts of O*, DFT's layers rebuild the face or react, so their saturation is unsure, and a real face may go on reacting.", "rev-vdW-DF2": 598.0, "r²SCAN+rVV10": 623.0, "optB88-vdW": 598.0, "RPBE": 698.0}]}, {"quantity": "the lowest temperature at which the precursor by itself goes on depositing if its carbon can also become graphite with no barrier, in K", "methods_and_checks": ["Our own mean-field simulations of thermal ALD on one face of the film, every 25 °C from 50 to 650 °C, with rate constants from plane-wave DFT: rev-vdW-DF2's structures and vibrations, and each functional's single points. The model has only the film's own surface and buries free carbon only where a quantity says so, so it can miss the decomposition that ends a real window. It assumes that by-products never return, so that an uphill cycle can run, that a dose of Si or B limits itself, and that just one layer of a compound film can react in a cycle, and mixes freely. It also assumes that H and a co-reactant's own species don't crowd the precursor's, though in DFT's layers they do. Many windows rest on that, so a note gives rev-vdW-DF2's value with shared crowding where it differs. Each cycle has its own list of steps, whose choice can change a carbon-bearing precursor's growth hundreds of times, and decide whether there is any. A full layer can jam, since a step's products need their whole size in it, which can give a false lack of growth. Growth can be very sensitive to those sizes: making one residue 7% smaller cut one cycle's a hundredfold, and giving fragments that differ only in H their own sizes, in place of one, moved some onsets by over 200 K, in several functionals alike. Growth counts as the film's where it's near its composition, the precursor doesn't go on depositing with its residues, and no one foreign solid stays favoured, with over one atom a nm² of its foreign elements on the face, through all the doses (in unlimited growth, the precursor's) of the last cycle, or of most of the last ones where they swing. One usually is after some dose, so a real film may be impure. Growth doesn't count as self-limited where a longer dose of the precursor, or of a co-reactant with Al or Zn, was found to raise the deposit steeply, to several layers. All four functionals put every checked deposition from a halide, a carbonyl or RuO4 too far uphill, by about half of its enthalpy's mean size, so a lack of growth, or etching, may be false even where they agree. This model missed our pass mark against published processes (70% of each outcome right, and temperatures within 50 K, better than guessing their median and 75% in order). So did an earlier version, whose cases guided its changes. It ran at its own doses, on flat faces, and is fitted to no case, but wasn't built blind to any. Growth counted, self-limited or not, at any temperature that the paper tried, unless one foreign solid stayed favoured. The figures are rev-vdW-DF2's. Its new cases are too few for a pass. Of 6 processes that grew the metal, it grew it in 3, but all of those are just old cases with one more dose. In 6 that grew an oxide or a nitride, it grew no metal, but nothing else either. For 7 precursors, its temperatures of decomposition were a mean 219 K from the published ones (42% of the absolute temperature; +162 K with its sign), or 120 K (23%; +40 K) if their carbon can become graphite, against 85 K for guessing their median. Many of the published ones are only upper bounds, and one is disputed. On the old cases, which are no test of the changes, it grew the metal in 19 of the 24 that did (RPBE in 4, and rev-vdW-DF2 in 2 if every adsorbate crowds every other), and wrongly in 3 of the 11 that didn't. It was off by 78 K (16%; +58 K) in 18 lowest reported temperatures of growth, against 47 K for guessing, and by 267 K (50%; +255 K) in 8 of decomposition, or 126 K (24%; +37 K) with graphite, against 86 K. Temperatures outside 50 to 650 °C count as those ends, and without graphite 9 of the 15 precursors didn't decompose below 650 °C. Most of the processes that grew the metal burn the ligands of Ru, Rh or Ir, and none confirms the model's growth from a chloride, or of a silicide or an aluminide. The model also missed our pass mark on published processes for Co, Cu, Ni, Pt, W and four nitrides, with no silicide or aluminide among them. They were listed beforehand, but the model was then changed after runs on closely related cycles, and a few weren't calculated. In rev-vdW-DF2 it grew the metal in 13 of 15 that did (7 if every adsorbate crowds every other, and 4 in RPBE), though two of those were only a Cu precursor's own decomposition. The count stayed at 13 until more of nitrogen's steps were added, which made it 14, but that came after these results had been seen, so the gain is no test. It grew the metal in just 2 of 12 more that had been set aside as poorer tests. It grew a conducting nitride in 2 of 10 that did, and only from 450 °C. Of 28 that gave an oxide, another nitride or nothing, it wrongly grew the conductor in 11 (4 with that crowding), and nothing in 14. With O₂ or O₃ as the only co-reactant, all 12 processes of Co, Cu, Ni and W really gave oxides, but it gave the metal in 7. It was off by a mean 122 K (23% of the absolute temperature; +89 K with its sign) in 11 lowest reported temperatures of growth, most of all on the nitrides, against 79 K for guessing their median. In 11 temperatures of decomposition, many only bounds and none on Cu or Ni, it was off by 264 K (51%; +264 K), or 135 K (26%; +84 K) with graphite, against 66 K. Those figures count as 650 °C the 2 that didn't grow below that, and the 7 that didn't decompose (1 with graphite)."], "members": [{"member": "Ni(CH2CHCH2)2", "note": "No temperature can be given in RPBE. Any metal from the precursor by itself grows at this compound face's rates, though it would soon cover the face, so such growth may be false. The precursor's carbon has no sink in the model's main runs, so any that stays shuts the face, and limits the growth by assumption. A lack of deposition by the precursor alone, or a window's upper end, is therefore no sign that it's stable. In the other limit, if its carbon can also become graphite with no barrier, which may be too easy, the precursor alone first goes on depositing at 150 °C in rev-vdW-DF2.", "rev-vdW-DF2": 423.0, "r²SCAN+rVV10": 423.0}, {"member": "Ni(CH2CHCH2)Cp", "note": "No temperature can be given in RPBE. The precursor's carbon has no sink in the model's main runs, so any that stays shuts the face, and limits the growth by assumption. A lack of deposition by the precursor alone, or a window's upper end, is therefore no sign that it's stable. In the other limit, if its carbon can also become graphite with no barrier, which may be too easy, the precursor alone first goes on depositing at 400 °C in rev-vdW-DF2.", "rev-vdW-DF2": 673.0, "r²SCAN+rVV10": 648.0, "optB88-vdW": 698.0}, {"member": "Ni(CO)4", "note": "Perhaps lower in rev-vdW-DF2, optB88-vdW and RPBE. With shared crowding, 348 K. Any metal from the precursor by itself grows at this compound face's rates, though it would soon cover the face, so such growth may be false. The precursor's carbon has no sink in the model's main runs, so any that stays shuts the face, and limits the growth by assumption. A lack of deposition by the precursor alone, or a window's upper end, is therefore no sign that it's stable. In the other limit, if its carbon can also become graphite with no barrier, which may be too easy, the precursor alone first goes on depositing at 50 °C in rev-vdW-DF2.", "rev-vdW-DF2": 323.0, "r²SCAN+rVV10": 348.0, "optB88-vdW": 323.0, "RPBE": 323.0}, {"member": "Ni(EtCp)2", "note": "No temperature can be given in RPBE. Any metal from the precursor by itself grows at this compound face's rates, though it would soon cover the face, so such growth may be false. The precursor's carbon has no sink in the model's main runs, so any that stays shuts the face, and limits the growth by assumption. A lack of deposition by the precursor alone, or a window's upper end, is therefore no sign that it's stable. In the other limit, if its carbon can also become graphite with no barrier, which may be too easy, the precursor alone first goes on depositing at 225 °C in rev-vdW-DF2.", "rev-vdW-DF2": 498.0, "r²SCAN+rVV10": 623.0, "optB88-vdW": 523.0}, {"member": "Ni(Me-amd)2", "note": "Any metal from the precursor by itself grows at this compound face's rates, though it would soon cover the face, so such growth may be false. As the precursor lands, a ligand already lets go of much of its hold on the metal, so its binding includes that, and its first barriers aren't those of the whole molecule. Whether a search finds such a form is partly chance, and can make similar precursors' binding differ by over 2 eV. The precursor's carbon has no sink in the model's main runs, so any that stays shuts the face, and limits the growth by assumption. A lack of deposition by the precursor alone, or a window's upper end, is therefore no sign that it's stable. In the other limit, if its carbon can also become graphite with no barrier, which may be too easy, the precursor alone first goes on depositing at 75 °C in rev-vdW-DF2.", "rev-vdW-DF2": 348.0, "r²SCAN+rVV10": 598.0, "optB88-vdW": 398.0}, {"member": "Ni(acac)2", "note": "No temperature can be given in rev-vdW-DF2, r²SCAN+rVV10, optB88-vdW and RPBE. The precursor's carbon has no sink in the model's main runs, so any that stays shuts the face, and limits the growth by assumption. A lack of deposition by the precursor alone, or a window's upper end, is therefore no sign that it's stable. In the other limit, if its carbon can also become graphite with no barrier, which may be too easy, the precursor alone still stops up to 650 °C in rev-vdW-DF2. Other residues, or fragments that don't reach bare C, can still shut the face, so that is no sign of stability either. Near or below the simulated amounts of O*, DFT's layers rebuild the face or react, so their saturation is unsure, and a real face may go on reacting."}, {"member": "Ni(dmap)2", "note": "No temperature can be given in RPBE. Any metal from the precursor by itself grows at this compound face's rates, though it would soon cover the face, so such growth may be false. The precursor's carbon has no sink in the model's main runs, so any that stays shuts the face, and limits the growth by assumption. A lack of deposition by the precursor alone, or a window's upper end, is therefore no sign that it's stable. In the other limit, if its carbon can also become graphite with no barrier, which may be too easy, the precursor alone first goes on depositing at 75 °C in rev-vdW-DF2.", "rev-vdW-DF2": 348.0, "optB88-vdW": 398.0}, {"member": "Ni(iPr-amd)2", "note": "No temperature can be given in RPBE. As the precursor lands, a ligand already lets go of much of its hold on the metal, so its binding includes that, and its first barriers aren't those of the whole molecule. Whether a search finds such a form is partly chance, and can make similar precursors' binding differ by over 2 eV. The precursor's carbon has no sink in the model's main runs, so any that stays shuts the face, and limits the growth by assumption. A lack of deposition by the precursor alone, or a window's upper end, is therefore no sign that it's stable. In the other limit, if its carbon can also become graphite with no barrier, which may be too easy, the precursor alone first goes on depositing at 450 °C in rev-vdW-DF2.", "rev-vdW-DF2": 723.0, "optB88-vdW": 748.0}, {"member": "Ni(iPr-dad)2", "note": "No temperature can be given in RPBE. The precursor's carbon has no sink in the model's main runs, so any that stays shuts the face, and limits the growth by assumption. A lack of deposition by the precursor alone, or a window's upper end, is therefore no sign that it's stable. In the other limit, if its carbon can also become graphite with no barrier, which may be too easy, the precursor alone first goes on depositing at 500 °C in rev-vdW-DF2.", "rev-vdW-DF2": 773.0, "r²SCAN+rVV10": 848.0}, {"member": "Ni(tmeda)Cl2", "note": "With shared crowding, 723 K. The precursor's carbon has no sink in the model's main runs, so any that stays shuts the face, and limits the growth by assumption. A lack of deposition by the precursor alone, or a window's upper end, is therefore no sign that it's stable. In the other limit, if its carbon can also become graphite with no barrier, which may be too easy, the precursor alone first goes on depositing at 425 °C in rev-vdW-DF2. Each functional takes free Ni(tmeda)Cl2 at its own lowest spin, with 0 unpaired electrons in rev-vdW-DF2, but 2 in r²SCAN+rVV10 and 2 in RPBE. On the face they all began from rev-vdW-DF2's spin, so one that favours another may bind it too weakly, by up to several tenths of an eV.", "rev-vdW-DF2": 698.0, "r²SCAN+rVV10": 773.0, "optB88-vdW": 698.0, "RPBE": 873.0}, {"member": "NiCp(NO)", "note": "No temperature can be given in rev-vdW-DF2, r²SCAN+rVV10, optB88-vdW and RPBE. The precursor's carbon has no sink in the model's main runs, so any that stays shuts the face, and limits the growth by assumption. A lack of deposition by the precursor alone, or a window's upper end, is therefore no sign that it's stable. In the other limit, if its carbon can also become graphite with no barrier, which may be too easy, the precursor alone still stops up to 650 °C in rev-vdW-DF2. Other residues, or fragments that don't reach bare C, can still shut the face, so that is no sign of stability either. Near or below the simulated amounts of O*, DFT's layers rebuild the face or react, so their saturation is unsure, and a real face may go on reacting."}]}, {"quantity": "the width of the film's window of self-limited growth up to 400 °C, in K (25 for each temperature in it)", "methods_and_checks": ["Our own mean-field simulations of thermal ALD on one face of the film, every 25 °C from 50 to 650 °C, with rate constants from plane-wave DFT: rev-vdW-DF2's structures and vibrations, and each functional's single points. The model has only the film's own surface and buries free carbon only where a quantity says so, so it can miss the decomposition that ends a real window. It assumes that by-products never return, so that an uphill cycle can run, that a dose of Si or B limits itself, and that just one layer of a compound film can react in a cycle, and mixes freely. It also assumes that H and a co-reactant's own species don't crowd the precursor's, though in DFT's layers they do. Many windows rest on that, so a note gives rev-vdW-DF2's value with shared crowding where it differs. Each cycle has its own list of steps, whose choice can change a carbon-bearing precursor's growth hundreds of times, and decide whether there is any. A full layer can jam, since a step's products need their whole size in it, which can give a false lack of growth. Growth can be very sensitive to those sizes: making one residue 7% smaller cut one cycle's a hundredfold, and giving fragments that differ only in H their own sizes, in place of one, moved some onsets by over 200 K, in several functionals alike. Growth counts as the film's where it's near its composition, the precursor doesn't go on depositing with its residues, and no one foreign solid stays favoured, with over one atom a nm² of its foreign elements on the face, through all the doses (in unlimited growth, the precursor's) of the last cycle, or of most of the last ones where they swing. One usually is after some dose, so a real film may be impure. Growth doesn't count as self-limited where a longer dose of the precursor, or of a co-reactant with Al or Zn, was found to raise the deposit steeply, to several layers. All four functionals put every checked deposition from a halide, a carbonyl or RuO4 too far uphill, by about half of its enthalpy's mean size, so a lack of growth, or etching, may be false even where they agree. This model missed our pass mark against published processes (70% of each outcome right, and temperatures within 50 K, better than guessing their median and 75% in order). So did an earlier version, whose cases guided its changes. It ran at its own doses, on flat faces, and is fitted to no case, but wasn't built blind to any. Growth counted, self-limited or not, at any temperature that the paper tried, unless one foreign solid stayed favoured. The figures are rev-vdW-DF2's. Its new cases are too few for a pass. Of 6 processes that grew the metal, it grew it in 3, but all of those are just old cases with one more dose. In 6 that grew an oxide or a nitride, it grew no metal, but nothing else either. For 7 precursors, its temperatures of decomposition were a mean 219 K from the published ones (42% of the absolute temperature; +162 K with its sign), or 120 K (23%; +40 K) if their carbon can become graphite, against 85 K for guessing their median. Many of the published ones are only upper bounds, and one is disputed. On the old cases, which are no test of the changes, it grew the metal in 19 of the 24 that did (RPBE in 4, and rev-vdW-DF2 in 2 if every adsorbate crowds every other), and wrongly in 3 of the 11 that didn't. It was off by 78 K (16%; +58 K) in 18 lowest reported temperatures of growth, against 47 K for guessing, and by 267 K (50%; +255 K) in 8 of decomposition, or 126 K (24%; +37 K) with graphite, against 86 K. Temperatures outside 50 to 650 °C count as those ends, and without graphite 9 of the 15 precursors didn't decompose below 650 °C. Most of the processes that grew the metal burn the ligands of Ru, Rh or Ir, and none confirms the model's growth from a chloride, or of a silicide or an aluminide. The model also missed our pass mark on published processes for Co, Cu, Ni, Pt, W and four nitrides, with no silicide or aluminide among them. They were listed beforehand, but the model was then changed after runs on closely related cycles, and a few weren't calculated. In rev-vdW-DF2 it grew the metal in 13 of 15 that did (7 if every adsorbate crowds every other, and 4 in RPBE), though two of those were only a Cu precursor's own decomposition. The count stayed at 13 until more of nitrogen's steps were added, which made it 14, but that came after these results had been seen, so the gain is no test. It grew the metal in just 2 of 12 more that had been set aside as poorer tests. It grew a conducting nitride in 2 of 10 that did, and only from 450 °C. Of 28 that gave an oxide, another nitride or nothing, it wrongly grew the conductor in 11 (4 with that crowding), and nothing in 14. With O₂ or O₃ as the only co-reactant, all 12 processes of Co, Cu, Ni and W really gave oxides, but it gave the metal in 7. It was off by a mean 122 K (23% of the absolute temperature; +89 K with its sign) in 11 lowest reported temperatures of growth, most of all on the nitrides, against 79 K for guessing their median. In 11 temperatures of decomposition, many only bounds and none on Cu or Ni, it was off by 264 K (51%; +264 K), or 135 K (26%; +84 K) with graphite, against 66 K. Those figures count as 650 °C the 2 that didn't grow below that, and the 7 that didn't decompose (1 with graphite)."], "members": [{"member": "Ni(CH2CHCH2)2", "note": "Any metal from the precursor by itself grows at this compound face's rates, though it would soon cover the face, so such growth may be false. The precursor's carbon has no sink in the model's main runs, so any that stays shuts the face, and limits the growth by assumption. A lack of deposition by the precursor alone, or a window's upper end, is therefore no sign that it's stable. In the other limit, if its carbon can also become graphite with no barrier, which may be too easy, the precursor alone first goes on depositing at 150 °C in rev-vdW-DF2. In rev-vdW-DF2 at 400 °C a dose converts or removes nearly all of the main solid in the one layer within reach, so with a deeper reach it might go on.", "rev-vdW-DF2": 0.0, "r²SCAN+rVV10": 0.0, "optB88-vdW": 0.0, "RPBE": 0.0}, {"member": "Ni(CH2CHCH2)Cp", "note": "The precursor's carbon has no sink in the model's main runs, so any that stays shuts the face, and limits the growth by assumption. A lack of deposition by the precursor alone, or a window's upper end, is therefore no sign that it's stable. In the other limit, if its carbon can also become graphite with no barrier, which may be too easy, the precursor alone first goes on depositing at 400 °C in rev-vdW-DF2.", "rev-vdW-DF2": 0.0, "r²SCAN+rVV10": 0.0, "optB88-vdW": 0.0, "RPBE": 0.0}, {"member": "Ni(CO)4", "note": "Any metal from the precursor by itself grows at this compound face's rates, though it would soon cover the face, so such growth may be false. The precursor's carbon has no sink in the model's main runs, so any that stays shuts the face, and limits the growth by assumption. A lack of deposition by the precursor alone, or a window's upper end, is therefore no sign that it's stable. In the other limit, if its carbon can also become graphite with no barrier, which may be too easy, the precursor alone first goes on depositing at 50 °C in rev-vdW-DF2.", "rev-vdW-DF2": 0.0, "r²SCAN+rVV10": 0.0, "optB88-vdW": 0.0, "RPBE": 0.0}, {"member": "Ni(EtCp)2", "note": "Any metal from the precursor by itself grows at this compound face's rates, though it would soon cover the face, so such growth may be false. The precursor's carbon has no sink in the model's main runs, so any that stays shuts the face, and limits the growth by assumption. A lack of deposition by the precursor alone, or a window's upper end, is therefore no sign that it's stable. In the other limit, if its carbon can also become graphite with no barrier, which may be too easy, the precursor alone first goes on depositing at 225 °C in rev-vdW-DF2.", "rev-vdW-DF2": 0.0, "r²SCAN+rVV10": 0.0, "optB88-vdW": 0.0, "RPBE": 0.0}, {"member": "Ni(Me-amd)2", "note": "Any metal from the precursor by itself grows at this compound face's rates, though it would soon cover the face, so such growth may be false. As the precursor lands, a ligand already lets go of much of its hold on the metal, so its binding includes that, and its first barriers aren't those of the whole molecule. Whether a search finds such a form is partly chance, and can make similar precursors' binding differ by over 2 eV. The precursor's carbon has no sink in the model's main runs, so any that stays shuts the face, and limits the growth by assumption. A lack of deposition by the precursor alone, or a window's upper end, is therefore no sign that it's stable. In the other limit, if its carbon can also become graphite with no barrier, which may be too easy, the precursor alone first goes on depositing at 75 °C in rev-vdW-DF2. In rev-vdW-DF2 at 375 to 400 °C a dose converts or removes nearly all of the main solid in the one layer within reach, so with a deeper reach it might go on.", "rev-vdW-DF2": 0.0, "r²SCAN+rVV10": 0.0, "optB88-vdW": 0.0, "RPBE": 0.0}, {"member": "Ni(PF3)4", "rev-vdW-DF2": 0.0, "r²SCAN+rVV10": 0.0, "optB88-vdW": 0.0, "RPBE": 0.0}, {"member": "Ni(acac)2", "note": "The precursor's carbon has no sink in the model's main runs, so any that stays shuts the face, and limits the growth by assumption. A lack of deposition by the precursor alone, or a window's upper end, is therefore no sign that it's stable. In the other limit, if its carbon can also become graphite with no barrier, which may be too easy, the precursor alone still stops up to 650 °C in rev-vdW-DF2. Other residues, or fragments that don't reach bare C, can still shut the face, so that is no sign of stability either. At 150 °C in rev-vdW-DF2 the cycles don't settle, but swing, and their mean is given. Such swings need the model's uniform layer, and may not be real. Near or below the simulated amounts of O*, DFT's layers rebuild the face or react, so their saturation is unsure, and a real face may go on reacting.", "rev-vdW-DF2": 0.0, "r²SCAN+rVV10": 0.0, "optB88-vdW": 0.0, "RPBE": 0.0}, {"member": "Ni(dmap)2", "note": "Any metal from the precursor by itself grows at this compound face's rates, though it would soon cover the face, so such growth may be false. The precursor's carbon has no sink in the model's main runs, so any that stays shuts the face, and limits the growth by assumption. A lack of deposition by the precursor alone, or a window's upper end, is therefore no sign that it's stable. In the other limit, if its carbon can also become graphite with no barrier, which may be too easy, the precursor alone first goes on depositing at 75 °C in rev-vdW-DF2. Growth counts as self-limited at 125 to 150 °C in rev-vdW-DF2; 300 to 350 °C in optB88-vdW, though it's unlimited at a lower temperature. Only thresholds tell the two apart, so it may still rise in step with the dose. At 275 °C in rev-vdW-DF2; 250 °C in r²SCAN+rVV10 the cycles don't settle, but swing, and their mean is given. Such swings need the model's uniform layer, and may not be real. In rev-vdW-DF2 at 250 to 275 and 375 to 400 °C a dose converts or removes nearly all of the main solid in the one layer within reach, so with a deeper reach it might go on.", "rev-vdW-DF2": 0.0, "r²SCAN+rVV10": 0.0, "optB88-vdW": 0.0, "RPBE": 0.0}, {"member": "Ni(iPr-amd)2", "note": "As the precursor lands, a ligand already lets go of much of its hold on the metal, so its binding includes that, and its first barriers aren't those of the whole molecule. Whether a search finds such a form is partly chance, and can make similar precursors' binding differ by over 2 eV. The precursor's carbon has no sink in the model's main runs, so any that stays shuts the face, and limits the growth by assumption. A lack of deposition by the precursor alone, or a window's upper end, is therefore no sign that it's stable. In the other limit, if its carbon can also become graphite with no barrier, which may be too easy, the precursor alone first goes on depositing at 450 °C in rev-vdW-DF2. In rev-vdW-DF2 at 325 to 400 °C a dose converts or removes nearly all of the main solid in the one layer within reach, so with a deeper reach it might go on.", "rev-vdW-DF2": 0.0, "r²SCAN+rVV10": 0.0, "optB88-vdW": 0.0, "RPBE": 0.0}, {"member": "Ni(iPr-dad)2", "note": "With shared crowding, 25 K. The precursor's carbon has no sink in the model's main runs, so any that stays shuts the face, and limits the growth by assumption. A lack of deposition by the precursor alone, or a window's upper end, is therefore no sign that it's stable. In the other limit, if its carbon can also become graphite with no barrier, which may be too easy, the precursor alone first goes on depositing at 500 °C in rev-vdW-DF2.", "rev-vdW-DF2": 0.0, "r²SCAN+rVV10": 0.0, "optB88-vdW": 0.0, "RPBE": 0.0}, {"member": "Ni(tmeda)Cl2", "note": "The precursor's carbon has no sink in the model's main runs, so any that stays shuts the face, and limits the growth by assumption. A lack of deposition by the precursor alone, or a window's upper end, is therefore no sign that it's stable. In the other limit, if its carbon can also become graphite with no barrier, which may be too easy, the precursor alone first goes on depositing at 425 °C in rev-vdW-DF2. Each functional takes free Ni(tmeda)Cl2 at its own lowest spin, with 0 unpaired electrons in rev-vdW-DF2, but 2 in r²SCAN+rVV10 and 2 in RPBE. On the face they all began from rev-vdW-DF2's spin, so one that favours another may bind it too weakly, by up to several tenths of an eV. ", "rev-vdW-DF2": 0.0, "r²SCAN+rVV10": 0.0, "optB88-vdW": 0.0, "RPBE": 0.0}, {"member": "NiCl2", "note": "For this halide the functionals may err downhill. rev-vdW-DF2's enthalpy of NiCl2(g) → Ni(s) + Cl2(g) at 25 °C is 0.29 eV, 63% under CCSD(T)'s 0.78 (which uses the metal's measured sublimation), and optB88-vdW's is near it. So their growth, above all by the precursor alone, may be false or begin too cold. Any metal from the precursor by itself grows at this compound face's rates, though it would soon cover the face, so such growth may be false. In rev-vdW-DF2 NiCl2's dose is over 10,000 times its vapour pressure at 50 to 275 °C, so it would probably just condense there. The model doesn't let it, so any growth there may be false. At 250 °C in r²SCAN+rVV10 the cycles don't settle, but swing, and their mean is given. Such swings need the model's uniform layer, and may not be real. In rev-vdW-DF2 at 225 to 400 °C a dose converts or removes nearly all of the main solid in the one layer within reach, so with a deeper reach it might go on.", "rev-vdW-DF2": 0.0, "optB88-vdW": 0.0, "RPBE": 50.0}, {"member": "NiCp(NO)", "note": "The precursor's carbon has no sink in the model's main runs, so any that stays shuts the face, and limits the growth by assumption. A lack of deposition by the precursor alone, or a window's upper end, is therefore no sign that it's stable. In the other limit, if its carbon can also become graphite with no barrier, which may be too easy, the precursor alone still stops up to 650 °C in rev-vdW-DF2. Other residues, or fragments that don't reach bare C, can still shut the face, so that is no sign of stability either. Near or below the simulated amounts of O*, DFT's layers rebuild the face or react, so their saturation is unsure, and a real face may go on reacting.", "rev-vdW-DF2": 0.0, "r²SCAN+rVV10": 0.0, "optB88-vdW": 0.0, "RPBE": 0.0}]}]}